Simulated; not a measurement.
{"formula": "Ca2Ir2Si2B", "space_group": "C2/m", "property": "orbital make-up of the electronic states", "method": {"name": "r²SCAN, with Löwdin's projections of the states", "program": "our DFT code", "known_error": "In our tests on 61 crystals, our DFT code and VASP agreed within 0.05 eV on a centre and 1 point on a share nine times in ten, but another choice of orbitals often changes a share by 10 to 60% of itself, and typically moves a centre by 0.1 eV, or by 0.3 for an early metal's d and 0.7 for a metal's p."}, "notes": ["Our DFT code projects the states on free atoms' orbitals, made orthogonal by Löwdin's method, and our own script averages over energy, so counts and shares are approximate.", "A shell's centre is the mean energy of the middle 80% of its filled states, over all its element's atoms, and its marks are the means around their 10% and 90% points. Its count includes its share of the bonds, so a formally empty shell has one too.", "Energies are from the Fermi level, and states are counted down to −12 eV, or −17 for Si 3p and B 2p. A shell may have gaps between its marks, so its centre is a mean and needn't be a level. Weight in a distant band can pull a mark far out, and the centre too.", "Densities of states are of both spins, and are converged to about 5%, except beside narrow peaks and in dips. Those at the Fermi level are averaged over about 0.1 eV, so beside a steep edge they take in its tail.", "The rest of the states lies in shells that aren't named, such as most elements' outer s, or in no orbital, as between the atoms. Most metals' empty p shells aren't projected on, so their neighbours' counts and shares take in part of that weight.", "The empty d shell of Ca is projected on for the shares, and not for the counts.", "The d shell of Ca is wide enough to take in part of the neighbours' states, so its weight at the Fermi level can be too high.", "These states are calculated without spin–orbit coupling, which would split Ir 5d."], "caution": "The crystal's structure or ground state is in some doubt; see the notes after the results.", "values": {"filled_shells": {"Ir 5d": {"electrons_per_atom": 8.1, "centre_eV": -3.9, "lower_mark_eV": -6.2, "upper_mark_eV": -1.8}, "Si 3p": {"electrons_per_atom": 3.1, "centre_eV": -3.71, "lower_mark_eV": -6.5, "upper_mark_eV": -1.0}, "B 2p": {"electrons_per_atom": 2.6, "centre_eV": -3.74, "lower_mark_eV": -5.6, "upper_mark_eV": -1.1}}, "states_at_the_fermi_level_per_eV_per_atom": 0.21, "mean_states_per_eV_per_atom_in_ranges_from_the_fermi_level": {"−1.5 to 0 eV": 0.34, "−0.3 to 0 eV": 0.2, "0 to 0.3 eV": 0.29, "0 to 1.5 eV": 0.34}, "shares_at_the_fermi_level_percent": {"Ca 3d": 27, "Ir 5d": 26, "Si 3p": 19, "B 2p": 10, "the rest": 18}, "states_at_the_fermi_level_per_eV_per_atom_of_its_element": {"Ca 3d": 0.2, "Ir 5d": 0.2, "Si 3p": 0.14, "B 2p": 0.14}}, "structure": {"cell": {"a": 11.144, "b": 4.167, "c": 7.121, "beta": 131.45}, "sites": [["Ca", "4i", 0.4309, 0, 0.696], ["Ir", "4i", 0.2093, 0, 0.1004], ["Si", "4i", 0.1513, 0, 0.711], ["B", "2a", 0, 0, 0]], "relaxed_in": "r²SCAN", "starting_structure": "a guess, made by putting other elements into a known structure and scaling its cell"}, "ground_state": {"method": "r²SCAN", "program": "our DFT code", "energy_above_hull_meV_per_atom": 0, "magnetic_order": "none"}, "notes_on_the_results": {"notes": ["Within 1.5 eV of the Fermi level the density of states, per eV and atom and averaged over about 0.1 eV, is highest (0.50) at −1.25 eV. Within 1.5 eV of the Fermi level it is lowest (0.20) at −0.15 eV.", "The remaining notes are on the crystal's structure and ground state.", "The crystal's relaxation moved far from the starting structure."]}, "run_times": {"this_property": ["Our DFT code, r²SCAN single point with density of states, 2 runs (7 atoms, 10×10×10 k-mesh, 18×18×18 k-mesh for the density of states): 32 to 70 s each on 16 vCPUs.", "Of these, the runs added for the analysis of the shells (methods run: r²SCAN) used 8.5 vCPU-minutes.", "Of these, the runs added for the analysis of the Fermi level (methods run: r²SCAN) used 19 vCPU-minutes.", "A calculation may also rest on runs that weren't added for it."]}}